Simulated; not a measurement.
{"formula": "Ba3YInS6", "space_group": "R-3c", "property": "effective masses", "method": {"name": "r²SCAN+rVV10 without spin–orbit coupling or phonons, as the bare bands' conductivity masses, averaged over each edge's carriers at 300 K", "program": "The DFT code and BoltzTraP2 26.3.1", "known_error": "In our tests against HSE06 with spin–orbit coupling, r²SCAN's mean masses were 8% off for the electrons of 12 semiconductors and 13% off for the holes of nine, which were mostly too light."}, "notes": ["A carrier's mass is the harmonic mean over directions.", "The distance to the next band is the least at one k-point, among the states within 0.1 eV of the edge.", "Coordinates of k are in the reciprocal axes of the conventional cell.", "The remaining notes are on the crystal's structure and ground state.", "The gap in r²SCAN+rVV10 is typically 20 to 30% too narrow, by our tests."], "structure": {"cell": {"a": 12.099, "c": 13.781}, "sites": [["Ba", "18e", 0.3812, 0, 0.25], ["Y", "6a", 0, 0, 0.25], ["In", "6b", 0, 0, 0], ["S", "36f", 0.0277, 0.1836, 0.3826]], "relaxed_in": "r²SCAN+rVV10", "starting_structure": "a guess, made by putting other elements into another crystal's structure, and relaxing or resizing it with learned potentials"}, "values": {"electron_mass_mₑ": 0.72, "electron_masses_by_direction_mₑ": {"in the ab plane": 1.2, "along c": 0.4}, "electron_density_of_states_mass_mₑ": 0.71, "effective_density_of_conduction_states_at_300_K_per_cm3": 1.5e+19, "conduction_bottom_at": "Γ", "distance_to_the_next_conduction_band_eV": 0.19, "hole_mass_mₑ": 1.7, "hole_masses_by_direction_mₑ": {"in the ab plane": 1.8, "along c": 1.7}, "hole_density_of_states_mass_mₑ": 4.5, "effective_density_of_valence_states_at_300_K_per_cm3": 2.4e+20, "valence_top_at": "zone-boundary point k = (0.5, 0.5, 0)", "distance_to_the_next_valence_band_eV": 0.0}, "ground_state": {"method": "r²SCAN+rVV10", "program": "dft", "energy_above_hull_meV_per_atom": 0, "magnetic_order": "none"}, "run_times": {"this_property": ["r²SCAN+rVV10 single point with band energies, 6 runs (22 atoms, 3×3×3 k-mesh): from 8 s (bands at 16 k-points) to 60 s (bands at 320 k-points) on 16 vCPUs (AMD EPYC), summing to 3.9 min.", "BoltzTraP2, band interpolation and Boltzmann transport (22 atoms, 13 bands, 502 irreducible k-points): 9 s on 4 vCPUs (AMD EPYC).", "Together these used 63 vCPU-minutes."]}}